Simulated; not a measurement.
{"reaction": "SiBr4 + CH3OH → SiBr3OCH3 + HBr", "what": "Protolysis in the gas: the CH3O of CH3OH takes the place of Br on Si, and that leaves with its H.", "about": "One reaction of two uncharged molecules in the gas. The first is a precursor for atomic layer or chemical vapour deposition, a fragment of one or the product of its earlier exchanges, and the other a co-reactant, etchant, by-product or radical that it may meet. Such reactions run where doses overlap, and are only analogues of those on a surface. The reaction was listed by rule, so the same pair may react faster in another way, and its molecules may never have been made. Each is taken as a monomer, though some, such as BH3 and many of Al's, dimerise. Formulas show which atoms are joined, and no multiple bonds.", "method": {"program": "PySCF 2.15.1, in Gaussian basis sets with density fitting. Elements beyond Kr have scalar-relativistic core potentials, and lighter ones no relativity.", "search": "The learned potential OrbMol-v2 searched each molecule's shapes, conformers and spins. It sought the path from random guesses with the bonds half made, and by drawing the free molecules together, and followed each saddle down on both sides. Isomers of one complex are taken to interconvert freely.", "structures": "The lowest few forms of each molecule and the lowest path's saddles were relaxed in ωB97X-D3(BJ), in def2-TZVP with def2-SVP on C and H. So were that path's intermediates, and the reactants' complex and the deepest one where the potential binds them by over 34 kJ/mol, in one whole spin. That functional also gave the harmonic vibrations (by finite differences), the dipoles, the Mayer bond orders and the Hirshfeld charges, whose free atoms are spherical, spin-restricted Hartree–Fock ones.", "energies": "Single points on those structures in def2-TZVPD, with no counterpoise correction. ωB97M-V is the main method, and each molecule has the spin that is lowest in it. Open shells are unrestricted, and so is a singlet saddle, pair's complex or molecule with a partly filled d shell, where ωB97X-D3(BJ) finds that lower. Those states were tested for stability only in that functional, from which the others start. The d⁰ molecules of Cr, Ru and Os were tested too, unless a doubt says otherwise, but are taken as open shells only where all four functionals prefer that by 8 kJ/mol or more, since exact exchange favours it. Other singlet molecules are restricted and untested. r²SCAN has no exact exchange, and usually puts barriers too low. Spin–orbit coupling is left out, but for the levels of free O, OH and halogen atoms, which are from separate first-order PBE0 runs in our DFT code.", "CCSD(T)": "On restricted Hartree–Fock orbitals with a frozen core, in def2-TZVPP, plus MP2's change on going to def2-QZVPP. It isn't extrapolated to a complete basis. Transition metals' outer s and p shells, and the d shells of Ga to Br and In to I, are correlated in these valence bases with no counterpoise correction, which overbinds their saddles and complexes (by up to 26 kJ/mol, or 39%, in a few tests in MP2).", "thermal_terms": "Ideal gases at 1 bar, of rigid rotors with unscaled harmonic vibrations, each in one conformer. The entropy of modes under about 100 cm⁻¹ is damped by Grimme's formula. All the methods share these terms.", "rates": "Transition-state theory from the free reactants over each saddle, with Eckart's tunnelling. That is in series with their meeting, as hard spheres 5 Å across, and with the products' parting, by detailed balance with such a meeting (or for a single product, with its falling apart at kT/h). They're forward rates, in the limit of high pressure, with any complex in a steady state. An error of 10 kJ/mol changes one eightfold at 300 °C. The shared entropies' error can be tenfold too, and isn't in the spread."}, "known_errors": ["Against measurements on small molecules, ωB97M-V missed three of our five marks. Its reaction enthalpies are off by 7 kJ/mol on average (8%) in 27 cases with no transition metal, which passed, and by 20 (24%) in 14 with one, which missed. Its 16 rates of abstraction are off threefold on average, which passed. Its 12 other rates are off twentyfold, and their changes between like cases by 106%, which missed. The worst are its only two of transition metals: Ti(NMe2)4 with NH3 is ten million times too slow, for no known reason, and Fe(CO)4 with H2, which changes spin, 20,000 times too fast. Its 20 activation energies are off by 7 kJ/mol (42%), which missed. In that order CCSD(T), which lacks that Ti case, is off by 6%, 16%, elevenfold, eightfold and 21%. Four more cases have no calculated rate. Nearly all the rates are of silanes and germanes, and none is of Mo, W, Ru, Rh or Ir, nor of an exchange between centres, a silylation, an addition to an oxo or a transfer of O.", "In 47 random cases with a rate, most of them small, a separate search from other random starts gave one over ten times higher in 1 (2%), by 300,000 times, and over ten times lower in 2.", "DFT refines only the potential's lowest saddle for a stage, unless that fails. "], "molecules": {"SiBr4": {"spin": "singlet", "reacting_bonds": ["Si–Br 2.18 Å, order 1.26"], "charges_e": ["Si +0.25"], "dipole_D": 0.01, "symmetry_number": 12}, "CH3OH": {"spin": "singlet", "reacting_bonds": ["H–O 0.96 Å, order 0.98"], "dipole_D": 1.78, "symmetry_number": 1}, "SiBr3OCH3": {"spin": "singlet", "reacting_bonds": ["Si–O 1.61 Å, order 1.31"], "charges_e": ["Si +0.34"], "dipole_D": 1.9, "symmetry_number": 1}, "HBr": {"spin": "singlet", "reacting_bonds": ["H–Br 1.42 Å, order 0.99"], "dipole_D": 0.95, "symmetry_number": 1}}, "reaction_enthalpy_at_298_K_kJ_mol": {"ωB97M-V": -37.3, "PW6B95-D3(BJ)": -31.7, "PBE0-D3(BJ)": -27.3, "r²SCAN-D4": -36.4, "CCSD(T)": -38.7, "range": "11.4 kJ/mol, 33% of their mean size", "signs": "agree"}, "of_which_zero_point_kJ_mol": -8.9, "reaction_entropy_at_298_K_J_mol_K": 1.2, "ωB97M-V_reaction_free_energy_at_1_bar_kJ_mol": {"100 °C": -37.6, "200 °C": -37.5, "300 °C": -37.6, "400 °C": -37.7}, "paths": [{"whole_spin": "singlet", "tries": 192, "path": "The lowest found. A lower one may exist.", "stages": [{"saddle_between": "the reactants' complex and the products' complex, by descents in DFT", "imaginary_mode_cm-1": "165i", "enthalpy_over_the_free_reactants_at_298_K_kJ_mol": {"ωB97M-V": 56.4, "PW6B95-D3(BJ)": 59.4, "PBE0-D3(BJ)": 55.0, "r²SCAN-D4": 51.4, "CCSD(T)": 60.9, "range": "9.5 kJ/mol, 17% of their mean size", "signs": "agree"}, "of_which_zero_point_kJ_mol": 0.1, "entropy_at_298_K_J_mol_K": -155.9, "parting": ["Si–Br 2.78 Å, order 0.50", "H–O 1.07 Å, order 0.63"], "forming": ["Si–O 1.76 Å, order 0.87", "H–Br 1.85 Å, order 0.38"], "charge_on_the_first_reactants_atoms_e": -0.24, "structure_Å": "Br 0.00 0.00 0.00; Si 1.79 -0.67 -1.06; Br 2.07 1.02 -2.51; Br 1.70 -2.35 -2.44; Br 2.08 -2.57 0.95; C 3.74 0.90 0.32; H 4.59 0.69 0.97; H 4.04 1.52 -0.53; H 2.92 1.36 0.87; O 3.30 -0.39 -0.21; H 3.22 -1.18 0.51"}]}], "rates": {"°C": [100, 200, 300, 400], "log10_rate_constant_cm3_per_molecule_and_s": {"ωB97M-V": [-22.5, -20.7, -19.5, -18.7], "PW6B95-D3(BJ)": [-22.9, -21.1, -19.8, -18.9], "PBE0-D3(BJ)": [-22.3, -20.6, -19.4, -18.6], "r²SCAN-D4": [-21.8, -20.2, -19.1, -18.3], "CCSD(T)": [-23.2, -21.2, -20.0, -19.0], "range": [1.4, 1.0, 0.9, 0.7]}, "ωB97M-V_log10_chance_per_collision": [-13.1, -11.4, -10.3, -9.4], "ωB97M-V_limited_at_300_°C_by": "a saddle", "ωB97M-V_tunnelling_factor_at_the_highest_saddle": [1.0, 1.0, 1.0, 1.0]}, "run_times": ["search over shapes, conformers and spins, with the learned potential OrbMol-v2, 4 runs (2 to 9 atoms): 12 to 17 s each on 4 vCPUs (AMD EPYC).", "ωB97X-D3(BJ) relaxations and vibrations, and single points in four functionals, in PySCF, 2 runs (5 to 9 atoms): 312 to 862 s each on 8 vCPUs (AMD EPYC).", "ωB97X-D3(BJ) relaxations and vibrations, and single points in four functionals, in PySCF, 2 runs (2 to 6 atoms): 10 to 31 s each on 4 vCPUs (AMD EPYC).", "search for a reaction's path, with the learned potential OrbMol-v2, 2 runs (11 atoms): 275 to 420 s each on 16 vCPUs (AMD EPYC).", "ωB97X-D3(BJ) saddle search and vibrations, and single points in four functionals, in PySCF (11 atoms): 4,413 s on 8 vCPUs (Intel Xeon).", "CCSD(T) in a triple-zeta basis, and MP2 in that and a quadruple-zeta one, in PySCF (11 atoms): 3,027 s on 32 vCPUs (AMD EPYC).", "CCSD(T) in a triple-zeta basis, and MP2 in that and a quadruple-zeta one, in PySCF, 2 runs (5 to 9 atoms): 351 to 1,218 s each on 16 vCPUs (AMD EPYC, Intel Xeon).", "CCSD(T) in a triple-zeta basis, and MP2 in that and a quadruple-zeta one, in PySCF, 2 runs (2 to 6 atoms): 6 to 21 s each on 4 vCPUs (AMD EPYC)."]}